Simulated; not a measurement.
{"material": "P-4m2 InGaP₂(100) [zincblende (110)] on P2₁3 RuSi(110)", "family": "junctions of semiconductors and insulators", "design": {"substrate": "RuSi", "film": "InGaP2", "fit": 1}, "method": "One abrupt interface between two stoichiometric slabs in vacuum, at 0 K, with the film strained to the substrate. Indices are on the axes of each space group's standard setting. Each crystal was relaxed beforehand in r²SCAN+rVV10 in VASP. The learned potential PET-MAD ranked its faces and endings, and with D3 chose the arrangement, and but for magnetic metals and some other magnets set the film's thinning and inner displacements and each slab's far face, which DFT holds as they are. r²SCAN+rVV10 in our DFT code (PAW, 480 eV, dipole correction) relaxed up to 6 Å on each side of the interface, and the same atoms of each slab alone, for up to three pairs of endings. The values are those of the pair with the highest work of separation less the cost of its two cuts, which is the potential's less what the bare slabs gain in DFT. Band edges are those of the unstrained bulk crystals in HSE06, plus any spin–orbit shift from r²SCAN in VASP, lined up by the atoms' potentials in each slab's middle, and followed to the interface along any field there.", "check_against_measurements": {"summary": "The valence offsets were compared with published measurements on 103 pairs, whatever face was measured, and the conduction offsets on 40, many of them derived from measured gaps. They were 0.91 and 0.93 eV off (root mean square). Half of the valence offsets were within 0.38 eV, but 19 missed by over 1 eV, and the worst by 3.9 eV. Sorted afterwards, those with a face that is said to be made neutral by a partly filled plane, or with a warning of a field, did no better than predicting no change, and those with a gap of over 6 eV were about 1.2 eV off. The work and the dipole are unchecked. About a fifth of the library was added after this comparison: most of its magnets, ordered alloys and semimetals, every crystal of over 24 atoms, and those with Pr, Nd or a noble gas.", "properties": {"valence offset": {"bar": "missed, with a mean error in a change of 0.92 eV, against a bar of 0.35 and 1.76 for predicting no change", "least_change_taken_as_resolved": "0.95 eV"}, "conduction offset": {"bar": "missed, with a mean error in a change of 0.70 eV, against a bar of 0.35 and 1.42 for predicting no change", "least_change_taken_as_resolved": "0.95 eV"}}}, "warnings": ["Under this face, InGaP₂'s ordered cell has planes with unlike shares of In and Ga, where a random alloy's are alike. So its bare levels and the values belong to this ordering and ending, and needn't be the alloy's.", "InGaP₂ is a small ordered cell, which stands for a crystal whose mixed atoms are usually disordered. Its gap and band edges may differ from a random one's by a few tenths of an eV.", "Nothing tests how far the two crystals would react in time, or whether this interface could be grown. Other faces, endings or oxygen contents can give very different values."], "caution": "Some of these results are doubtful; see the notes after them.", "substrate": {"formula": "RuSi", "space_group": "P2_13", "lattice_lengths_A": [4.701, 4.701, 4.701], "face": "(110)", "cells_in_the_ending": 1, "outer_planes_before_relaxing": "Si, RuSi at 0.6 Å, Ru₂ at 1.4 Å, RuSi at 2.2 Å", "on_the_relaxed_bare_face": "each element's outermost atom lies at a depth of 0.0 Å for Si and 0.5 Å for Ru", "hse06_gap_eV": 0.7, "r2scan_rvv10_gap_without_spin_orbit_coupling_eV": 0.3, "spin_orbit_coupling_included": true, "bare_ionisation_energy_eV": 5.52, "bare_electron_affinity_eV": 4.82}, "film": {"formula": "InGaP2", "space_group": "P-4m2", "lattice_lengths_A": [3.985, 3.985, 5.709], "face": "(100)", "cells_in_the_ending": 1, "outer_planes_before_relaxing": "InP, GaP at 2.0 Å", "on_the_relaxed_bare_face": "each element's outermost atom lies at a depth of 0.0 Å for P, 0.5 Å for In and 2.2 Å for Ga", "note": "The lattice lengths are the unstrained crystal's, and the bare levels the strained film's.", "hse06_gap_eV": 1.78, "r2scan_rvv10_gap_without_spin_orbit_coupling_eV": 1.39, "spin_orbit_coupling_included": true, "bare_ionisation_energy_eV": 5.26, "bare_electron_affinity_eV": 3.48}, "fit": "3 cells of InGaP₂(100) on 2 of RuSi(110), with [011] along [1-10], in 62.5 Å² and 184 atoms; the film is strained by −3.7% and −4.9% in the plane and +3.4% along its normal", "values": {"valence_offset_eV": -0.72, "conduction_offset_eV": 0.37, "work_of_separation_J_per_m2": 2.05, "shortest_distance_across_A": 2.3, "interface_dipole_eV": -0.97, "alignment": "straddling (type I), with the lower conduction edge in RuSi and the higher valence edge in RuSi"}, "standard_errors": {}, "definitions": {"valence_offset_eV": "The film's valence edge less the substrate's.", "conduction_offset_eV": "The film's conduction edge less the substrate's.", "work_of_separation_J_per_m2": "The energy to part the interface into two relaxed slabs, with the film still strained.", "shortest_distance_across_A": "The shortest distance between an atom of the substrate and one of the film.", "interface_dipole_eV": "How far joining raises the film's levels against the substrate's, from where a common vacuum level puts them."}, "search": ["the learned potential PET-MAD, with D3's dispersion, relaxed 64 placings of 2 pairs of endings, and has a work of separation of 2.23 J/m² for this one", "RuSi ends, before relaxing and in one cell of its face, in Si, RuSi at 0.6 Å, Ru₂ at 1.4 Å, RuSi at 2.2 Å", "InGaP₂ ends, before relaxing and in one cell of its face, in InP, GaP at 2.0 Å", "InGaP₂'s indices are on its ordered cell's axes, and its (100) is the (110) face of its parent zincblende"], "other_endings": ["in the same DFT with InGaP₂ ending in GaP, InP at 2.0 Å, which ranks 0.13 J/m² behind: valence offset −0.54 eV, conduction offset +0.55 eV, dipole −0.40 eV and work of separation 1.92 J/m², with a bare ionisation energy of 5.66 eV for InGaP₂ and P–Si nearest across (its joined cell's furthest atom, of P, moved 1.13 Å; less sure, for next to no gap in the joined cell and states deep in a bare slab's gap)"], "bonding": "shortest distance across 2.30 Å (P–Si, the film's atom first); contacts within 1.17 times their covalent radii and 0.7 Å of both atoms' shortest: P–Si 6.4 per nm² at 2.30–2.47 Å, P–Ru 9.6 per nm² at 2.40–2.65 Å, In–Ru 9.6 per nm² at 2.69–3.08 Å, In–Si 1.6 per nm² at 2.88 Å", "structure": {"cell_A": [[0.0, 6.648, 0.0], [-9.402, 0.0, 0.0], [0.0, 0.0, 60.48]], "symbols": "Si Ru Si Ru Ru Ru Si Si Si Ru Si Ru Ru Ru Si Si Si Ru Si Ru Ru Ru Si Si Si Ru Si Ru Ru Ru Si Si Si Ru Si Ru Ru Ru Si Si Si Ru Si Ru Ru Ru Si Si Si Ru Si Ru Ru Ru Si Si Si Ru Si Ru Ru Ru Si Si Si Ru Si Ru Ru Ru Si Si Si Ru Si Ru Ru Ru Si Si Si Ru Si Ru Ru Ru Si Si Si Ru Si Ru Ru Ru Si Si Si Ru Si Ru Ru Ru Si Si Si Ru Si Ru Ru Ru Si Si Ga P In P Ga P In P Ga P In P Ga P In P Ga P In P Ga P In P Ga P In P Ga P In P Ga P In P Ga P In P Ga P In P Ga P In P Ga P In P Ga P In P Ga P In P Ga P In P Ga P In P Ga P In P", "substrate_atoms": 112, "positions_from_the_learned_potential_A": [[-1.86, 3.23, 6.77], [-4.18, 2.63, 7.29], [-2.81, 0.64, 7.44], [-0.48, 0.1, 8.04], [-2.8, 5.0, 8.16], [-1.78, 2.42, 8.98], [-0.39, 4.45, 8.7], [-4.26, 1.73, 9.5], [-1.91, 6.61, 9.95], [-4.16, 5.86, 10.55], [-2.75, 3.95, 10.54], [-0.56, 3.34, 11.36], [-2.9, 1.66, 11.43], [-1.79, 5.78, 12.21], [-0.41, 1.08, 12.21], [-4.29, 4.99, 12.79], [-1.94, 3.32, 13.29], [-4.14, 2.53, 13.87], [-2.76, 0.58, 13.87], [-0.56, 0.0, 14.67], [-2.92, 4.99, 14.73], [-1.79, 2.46, 15.53], [-0.41, 4.4, 15.53], [-4.29, 1.66, 16.11], [-1.94, 0.0, 16.61], [-4.14, 5.85, 17.19], [-2.76, 3.91, 17.19], [-0.56, 3.32, 17.99], [-2.92, 1.66, 18.06], [-1.79, 5.78, 18.86], [-0.41, 1.08, 18.86], [-4.29, 4.99, 19.44], [-1.94, 3.32, 19.93], [-4.14, 2.53, 20.52], [-2.76, 0.58, 20.52], [-0.56, 0.0, 21.32], [-2.92, 4.99, 21.38], [-1.79, 2.46, 22.18], [-0.41, 4.4, 22.18], [-4.29, 1.66, 22.76], [-1.94, 0.0, 23.26], [-4.14, 5.85, 23.84], [-2.76, 3.91, 23.84], [-0.56, 3.33, 24.61], [-2.9, 1.66, 24.7], [-1.78, 5.77, 25.51], [-0.41, 1.05, 25.43], [-4.26, 5.01, 26.08], [-1.93, 3.25, 26.53], [-4.18, 2.56, 27.11], [-2.75, 0.57, 27.08], [-0.53, 6.56, 28.08], [-2.89, 4.88, 28.07], [-1.89, 2.25, 28.88], [-0.5, 4.21, 28.64], [-4.33, 1.83, 29.32], [-6.56, 3.23, 6.77], [-8.88, 2.63, 7.29], [-7.51, 0.64, 7.44], [-5.18, 0.1, 8.04], [-7.5, 5.0, 8.16], [-6.48, 2.42, 8.98], [-5.09, 4.45, 8.7], [-8.96, 1.73, 9.5], [-6.61, 6.61, 9.95], [-8.86, 5.86, 10.55], [-7.45, 3.95, 10.54], [-5.26, 3.34, 11.36], [-7.6, 1.66, 11.43], [-6.49, 5.78, 12.21], [-5.11, 1.08, 12.21], [-8.99, 4.99, 12.79], [-6.64, 3.32, 13.29], [-8.84, 2.53, 13.87], [-7.46, 0.58, 13.87], [-5.27, 0.0, 14.67], [-7.62, 4.99, 14.73], [-6.49, 2.46, 15.53], [-5.11, 4.4, 15.53], [-8.99, 1.66, 16.11], [-6.64, 0.0, 16.61], [-8.84, 5.85, 17.19], [-7.46, 3.91, 17.19], [-5.27, 3.32, 17.99], [-7.62, 1.66, 18.06], [-6.49, 5.78, 18.86], [-5.11, 1.08, 18.86], [-8.99, 4.99, 19.44], [-6.64, 3.32, 19.93], [-8.84, 2.53, 20.52], [-7.46, 0.58, 20.52], [-5.27, 0.0, 21.32], [-7.62, 4.99, 21.38], [-6.49, 2.46, 22.18], [-5.11, 4.4, 22.18], [-8.99, 1.66, 22.76], [-6.64, 0.0, 23.26], [-8.84, 5.85, 23.84], [-7.46, 3.91, 23.84], [-5.27, 3.33, 24.62], [-7.61, 1.65, 24.69], [-6.5, 5.78, 25.55], [-5.13, 1.07, 25.47], [-8.97, 5.02, 26.1], [-6.68, 3.27, 26.54], [-8.9, 2.49, 27.09], [-7.48, 0.52, 27.25], [-5.15, 6.63, 28.01], [-7.64, 4.9, 28.08], [-6.65, 2.33, 28.83], [-5.27, 4.34, 28.56], [-8.89, 1.71, 29.29], [-0.24, 4.4, 52.98], [-8.68, 2.43, 53.71], [-0.0, 1.41, 51.48], [-8.74, 5.67, 51.26], [-0.04, 4.68, 49.24], [-8.63, 2.51, 49.32], [-0.02, 1.39, 47.23], [-8.75, 5.67, 47.22], [-0.03, 4.7, 45.17], [-8.61, 2.53, 45.17], [-0.02, 1.39, 43.11], [-8.75, 5.67, 43.1], [-0.03, 4.7, 41.05], [-8.61, 2.53, 41.05], [-0.02, 1.39, 38.99], [-8.75, 5.67, 38.99], [-0.03, 4.7, 36.93], [-8.61, 2.53, 36.93], [-9.38, 1.45, 34.83], [-8.74, 5.69, 34.81], [-9.38, 4.72, 32.73], [-8.63, 2.5, 32.66], [-1.26, 1.44, 31.39], [-8.98, 5.63, 30.25], [-3.37, 6.62, 52.98], [-2.42, 4.65, 53.71], [-3.14, 3.62, 51.48], [-2.47, 1.24, 51.26], [-3.17, 0.25, 49.24], [-2.36, 4.72, 49.32], [-3.16, 3.61, 47.23], [-2.48, 1.24, 47.22], [-3.16, 0.27, 45.17], [-2.34, 4.75, 45.17], [-3.16, 3.61, 43.11], [-2.48, 1.24, 43.1], [-3.16, 0.27, 41.05], [-2.34, 4.75, 41.05], [-3.16, 3.61, 38.99], [-2.48, 1.24, 38.99], [-3.16, 0.27, 36.93], [-2.34, 4.75, 36.93], [-3.17, 3.56, 34.9], [-2.46, 1.21, 34.96], [-3.09, 0.31, 32.91], [-2.31, 4.76, 32.88], [-2.95, 3.99, 30.64], [-2.99, 0.03, 29.55], [-6.5, 2.19, 52.98], [-5.55, 0.22, 53.71], [-6.27, 5.84, 51.48], [-5.61, 3.46, 51.26], [-6.31, 2.47, 49.24], [-5.5, 0.29, 49.32], [-6.29, 5.82, 47.23], [-5.62, 3.45, 47.22], [-6.29, 2.49, 45.17], [-5.47, 0.32, 45.17], [-6.29, 5.82, 43.11], [-5.62, 3.45, 43.1], [-6.29, 2.49, 41.05], [-5.47, 0.32, 41.05], [-6.29, 5.82, 38.99], [-5.62, 3.45, 38.99], [-6.29, 2.49, 36.93], [-5.47, 0.32, 36.93], [-6.26, 5.84, 34.81], [-5.65, 3.43, 34.86], [-6.28, 2.39, 32.84], [-5.44, 0.21, 32.64], [-6.55, 6.58, 30.31], [-5.48, 3.24, 30.76]], "relaxed_positions_A": [[-1.86, 3.23, 6.77], [-4.18, 2.63, 7.29], [-2.81, 0.64, 7.44], [-0.48, 0.1, 8.04], [-2.8, 5.0, 8.16], [-1.78, 2.42, 8.98], [-0.39, 4.45, 8.7], [-4.26, 1.73, 9.5], [-1.91, 6.61, 9.95], [-4.16, 5.86, 10.55], [-2.75, 3.95, 10.54], [-0.56, 3.34, 11.36], [-2.9, 1.66, 11.43], [-1.79, 5.78, 12.21], [-0.41, 1.08, 12.21], [-4.29, 4.99, 12.79], [-1.94, 3.32, 13.29], [-4.14, 2.53, 13.87], [-2.76, 0.58, 13.87], [-0.56, 0.0, 14.67], [-2.92, 4.99, 14.73], [-1.79, 2.46, 15.53], [-0.41, 4.4, 15.53], [-4.29, 1.66, 16.11], [-1.94, 0.0, 16.61], [-4.14, 5.85, 17.19], [-2.76, 3.91, 17.19], [-0.56, 3.32, 17.99], [-2.92, 1.66, 18.06], [-1.79, 5.78, 18.86], [-0.41, 1.08, 18.86], [-4.29, 4.99, 19.44], [-1.94, 3.32, 19.93], [-4.14, 2.53, 20.52], [-2.76, 0.58, 20.52], [-0.56, 0.0, 21.32], [-2.92, 4.99, 21.38], [-1.79, 2.46, 22.18], [-0.41, 4.4, 22.18], [-4.29, 1.66, 22.76], [-1.94, 0.0, 23.26], [-4.14, 5.85, 23.84], [-2.76, 3.91, 23.84], [-0.57, 3.33, 24.63], [-2.91, 1.66, 24.71], [-1.78, 5.79, 25.53], [-0.41, 1.06, 25.45], [-4.29, 5.01, 26.09], [-1.95, 3.31, 26.57], [-4.15, 2.55, 27.15], [-2.77, 0.58, 27.16], [-0.55, 6.61, 28.17], [-2.94, 4.98, 28.05], [-1.77, 2.39, 28.9], [-0.44, 4.28, 28.7], [-4.2, 1.64, 29.34], [-6.56, 3.23, 6.77], [-8.88, 2.63, 7.29], [-7.51, 0.64, 7.44], [-5.18, 0.1, 8.04], [-7.5, 5.0, 8.16], [-6.48, 2.42, 8.98], [-5.09, 4.45, 8.7], [-8.96, 1.73, 9.5], [-6.61, 6.61, 9.95], [-8.86, 5.86, 10.55], [-7.45, 3.95, 10.54], [-5.26, 3.34, 11.36], [-7.6, 1.66, 11.43], [-6.49, 5.78, 12.21], [-5.11, 1.08, 12.21], [-8.99, 4.99, 12.79], [-6.64, 3.32, 13.29], [-8.84, 2.53, 13.87], [-7.46, 0.58, 13.87], [-5.27, 0.0, 14.67], [-7.62, 4.99, 14.73], [-6.49, 2.46, 15.53], [-5.11, 4.4, 15.53], [-8.99, 1.66, 16.11], [-6.64, 0.0, 16.61], [-8.84, 5.85, 17.19], [-7.46, 3.91, 17.19], [-5.27, 3.32, 17.99], [-7.62, 1.66, 18.06], [-6.49, 5.78, 18.86], [-5.11, 1.08, 18.86], [-8.99, 4.99, 19.44], [-6.64, 3.32, 19.93], [-8.84, 2.53, 20.52], [-7.46, 0.58, 20.52], [-5.27, 0.0, 21.32], [-7.62, 4.99, 21.38], [-6.49, 2.46, 22.18], [-5.11, 4.4, 22.18], [-8.99, 1.66, 22.76], [-6.64, 0.0, 23.26], [-8.84, 5.85, 23.84], [-7.46, 3.91, 23.84], [-5.26, 3.32, 24.63], [-7.61, 1.65, 24.69], [-6.51, 5.76, 25.49], [-5.12, 1.06, 25.5], [-8.98, 4.98, 26.09], [-6.65, 3.3, 26.55], [-8.85, 2.5, 27.08], [-7.48, 0.54, 27.19], [-5.29, 6.66, 27.93], [-7.66, 4.95, 28.05], [-6.59, 2.37, 28.83], [-5.25, 4.41, 28.65], [-8.84, 1.84, 29.33], [-0.24, 4.47, 53.05], [-8.68, 2.5, 53.79], [-0.01, 1.47, 51.56], [-8.74, 5.74, 51.34], [-0.04, 4.75, 49.32], [-8.63, 2.58, 49.4], [-0.02, 1.46, 47.3], [-8.75, 5.73, 47.3], [-0.03, 4.77, 45.24], [-8.61, 2.6, 45.24], [-0.02, 1.46, 43.18], [-8.75, 5.73, 43.18], [-0.03, 4.77, 41.12], [-8.61, 2.6, 41.12], [-0.02, 1.46, 39.06], [-8.75, 5.73, 39.06], [-0.03, 4.77, 37.0], [-8.61, 2.6, 37.0], [-9.39, 1.52, 34.9], [-8.75, 5.75, 34.88], [-9.4, 4.78, 32.78], [-8.61, 2.58, 32.74], [-1.32, 1.71, 31.51], [-8.9, 5.68, 30.26], [-3.37, 6.69, 53.05], [-2.42, 4.71, 53.79], [-3.14, 3.69, 51.56], [-2.47, 1.31, 51.34], [-3.17, 0.32, 49.32], [-2.36, 4.79, 49.4], [-3.16, 3.67, 47.3], [-2.48, 1.3, 47.3], [-3.16, 0.34, 45.24], [-2.34, 4.82, 45.24], [-3.16, 3.67, 43.18], [-2.48, 1.3, 43.18], [-3.16, 0.34, 41.12], [-2.34, 4.82, 41.12], [-3.16, 3.67, 39.06], [-2.48, 1.3, 39.06], [-3.16, 0.34, 37.0], [-2.34, 4.82, 37.0], [-3.15, 3.67, 34.94], [-2.46, 1.3, 35.04], [-3.1, 0.43, 32.97], [-2.33, 4.85, 32.88], [-3.01, 4.06, 30.62], [-2.54, 0.05, 29.69], [-6.5, 2.26, 53.05], [-5.55, 0.28, 53.79], [-6.27, 5.91, 51.56], [-5.61, 3.52, 51.34], [-6.31, 2.54, 49.32], [-5.5, 0.36, 49.4], [-6.29, 5.89, 47.3], [-5.62, 3.52, 47.3], [-6.29, 2.55, 45.24], [-5.48, 0.38, 45.24], [-6.29, 5.89, 43.18], [-5.62, 3.52, 43.18], [-6.29, 2.55, 41.12], [-5.48, 0.38, 41.12], [-6.29, 5.89, 39.06], [-5.62, 3.52, 39.06], [-6.29, 2.55, 37.0], [-5.48, 0.38, 37.0], [-6.28, 5.9, 34.88], [-5.63, 3.5, 34.93], [-6.26, 2.45, 32.91], [-5.44, 0.27, 32.71], [-6.49, 6.62, 30.34], [-5.42, 3.15, 30.77]], "largest_force_eV_per_A": 0.07}, "notes_on_the_results": {"warnings": ["Alone, the slab of RuSi has states deep in its gap, as a face that isn't fully reconstructed does. Its bare levels, the dipole and the work may therefore be far from a real surface's, and so may the line-up where the crystals hardly bond.", "The joined cell has next to no gap in r²SCAN, so the offsets depend on how the states there are filled.", "The joined cell has rearranged, moving an atom of P in InGaP₂ by 1.7 Å, and another search could end elsewhere."]}, "run_times": ["structure search with the learned potential PET-MAD and D3 (184 atoms): 465 s on 16 vCPUs (Intel Xeon).", "r²SCAN+rVV10 potentials and edges of a bulk crystal in our DFT code, 2 runs (4 to 8 atoms): 5 to 6 s each on 16 vCPUs (AMD EPYC).", "HSE06 band edges of a bulk crystal in our DFT code, 2 runs (4 to 8 atoms): 8 to 9 s each on 16 vCPUs (AMD EPYC).", "r²SCAN+rVV10 relaxation of a slab in our DFT code, 5 runs (72 to 184 atoms): 60 to 1,013 s each on 16 vCPUs (AMD EPYC, Intel Xeon).", "r²SCAN+rVV10 single point of a slab in our DFT code, 5 runs (72 to 184 atoms): 45 to 377 s each on 16 vCPUs (AMD EPYC, Intel Xeon)."]}